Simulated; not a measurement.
{"material": "Immm RbO(001) on P4/mmm K₂PdCl₄(201)", "family": "junctions of semiconductors and insulators", "design": {"substrate": "K2PdCl4", "film": "RbO", "fit": 1}, "method": "One abrupt interface between two stoichiometric slabs in vacuum, at 0 K, with the film strained to the substrate. Indices are on the axes of each space group's standard setting. Each crystal was relaxed beforehand in r²SCAN+rVV10 in VASP. The learned potential PET-MAD ranked its faces and endings, and with D3 chose the arrangement, and but for magnetic metals and some other magnets set the film's thinning and inner displacements and each slab's far face, which DFT holds as they are. r²SCAN+rVV10 in our DFT code (PAW, 480 eV, dipole correction) relaxed up to 6 Å on each side of the interface, and the same atoms of each slab alone, for up to three pairs of endings. The values are those of the pair with the highest work of separation less the cost of its two cuts, which is the potential's less what the bare slabs gain in DFT. Band edges are those of the unstrained bulk crystals in HSE06, plus any spin–orbit shift from r²SCAN in VASP, lined up by the atoms' potentials in each slab's middle, and followed to the interface along any field there.", "check_against_measurements": {"summary": "The valence offsets were compared with published measurements on 103 pairs, whatever face was measured, and the conduction offsets on 40, many of them derived from measured gaps. They were 0.91 and 0.93 eV off (root mean square). Half of the valence offsets were within 0.38 eV, but 19 missed by over 1 eV, and the worst by 3.9 eV. Sorted afterwards, those with a face that is said to be made neutral by a partly filled plane, or with a warning of a field, did no better than predicting no change, and those with a gap of over 6 eV were about 1.2 eV off. The work and the dipole are unchecked. About a fifth of the library was added after this comparison: most of its magnets, ordered alloys and semimetals, every crystal of over 24 atoms, and those with Pr, Nd or a noble gas.", "properties": {"valence offset": {"bar": "missed, with a mean error in a change of 0.92 eV, against a bar of 0.35 and 1.76 for predicting no change", "least_change_taken_as_resolved": "0.95 eV"}, "conduction offset": {"bar": "missed, with a mean error in a change of 0.70 eV, against a bar of 0.35 and 1.42 for predicting no change", "least_change_taken_as_resolved": "0.95 eV"}}}, "known_limit": "Our DFT code often warns that a k-mesh, which is shifted off Γ, lacks the crystal's symmetry. For 107 bulk crystals with that warning, the HSE06 gaps were within 0.1 eV of VASP's. Its effect on the slabs is untested.", "warnings": ["Nothing tests how far the two crystals would react in time, or whether this interface could be grown. Other faces, endings or oxygen contents can give very different values."], "caution": "Some of these results are doubtful; see the notes after them.", "substrate": {"formula": "K2PdCl4", "space_group": "P4/mmm", "lattice_lengths_A": [7.004, 7.004, 4.011], "face": "(201)", "cells_in_the_ending": 1, "outer_planes_before_relaxing": "KCl₂, Pd at 1.3 Å, K₂Cl₄ at 2.6 Å (the cut goes through a plane of K₂Cl₄, and leaves it partly filled, with KCl₂)", "on_the_relaxed_bare_face": "each element's outermost atom lies at a depth of 0.0 Å for Cl, 0.1 Å for K and 1.3 Å for Pd", "hse06_gap_eV": 3.05, "r2scan_rvv10_gap_without_spin_orbit_coupling_eV": 1.65, "spin_orbit_coupling_included": true, "bare_ionisation_energy_eV": 6.78, "bare_electron_affinity_eV": 3.73}, "film": {"formula": "RbO", "space_group": "Immm", "lattice_lengths_A": [4.14, 5.951, 7.025], "face": "(001)", "cells_in_the_ending": 1, "outer_planes_before_relaxing": "Rb, O₂ at 1.7 Å (the cut goes through a plane of Rb₂, and leaves it partly filled, with Rb)", "on_the_relaxed_bare_face": "each element's outermost atom lies at a depth of 0.0 Å for Rb and 1.5 Å for O", "note": "The lattice lengths are the unstrained crystal's, and the bare levels the strained film's.", "hse06_gap_eV": 3.5, "r2scan_rvv10_gap_without_spin_orbit_coupling_eV": 2.21, "spin_orbit_coupling_included": true, "bare_ionisation_energy_eV": 2.15, "bare_electron_affinity_eV": -1.35}, "fit": "3 cells of RbO(001) on 1 of K₂PdCl₄(201), with [110] along [010], in 74.6 Å² and 121 atoms; the film is strained by +4.5% and −3.5% in the plane and +0.0% along its normal", "values": {"valence_offset_eV": 1.72, "conduction_offset_eV": 2.17, "work_of_separation_J_per_m2": 0.46, "shortest_distance_across_A": 2.54, "interface_dipole_eV": -2.91, "alignment": "staggered (type II), with the lower conduction edge in K₂PdCl₄ and the higher valence edge in RbO"}, "standard_errors": {}, "definitions": {"valence_offset_eV": "The film's valence edge less the substrate's.", "conduction_offset_eV": "The film's conduction edge less the substrate's.", "work_of_separation_J_per_m2": "The energy to part the interface into two relaxed slabs, with the film still strained.", "shortest_distance_across_A": "The shortest distance between an atom of the substrate and one of the film.", "interface_dipole_eV": "How far joining raises the film's levels against the substrate's, from where a common vacuum level puts them."}, "search": ["the learned potential PET-MAD, with D3's dispersion, relaxed 32 placings, and has a work of separation of 0.64 J/m² for this one", "K₂PdCl₄ ends, before relaxing and in one cell of its face, in KCl₂, Pd at 1.3 Å, K₂Cl₄ at 2.6 Å (the cut goes through a plane of K₂Cl₄, and leaves it partly filled, with KCl₂)", "RbO ends, before relaxing and in one cell of its face, in Rb, O₂ at 1.7 Å (the cut goes through a plane of Rb₂, and leaves it partly filled, with Rb)"], "other_endings": [], "bonding": "shortest distance across 2.54 Å (O–K, the film's atom first); contacts within 1.17 times their covalent radii and 0.7 Å of both atoms' shortest: O–K 2.7 per nm² at 2.54–2.69 Å, Rb–Cl 10.7 per nm² at 3.12–3.58 Å, Rb–Pd 2.7 per nm² at 3.47–3.88 Å, Rb–K 1.3 per nm² at 3.82 Å", "structure": {"cell_A": [[7.004, 0.0, 0.0], [0.0, 10.65, 0.0], [0.0, 0.0, 53.76]], "symbols": "K Cl Cl Pd Cl Cl K K Cl Cl Pd Cl Cl K K Cl Cl Pd Cl Cl K K Cl Cl Pd Cl Cl K K Cl Cl Pd Cl Cl K K Cl Cl Pd Cl Cl K K Cl Cl Pd Cl Cl K Rb O O Rb Rb O O Rb Rb O O Rb Rb O O Rb Rb O O Rb Rb O O Rb Rb O O Rb Rb O O Rb Rb O O Rb Rb O O Rb Rb O O Rb Rb O O Rb Rb O O Rb Rb O O Rb Rb O O Rb Rb O O Rb Rb O O Rb Rb O O Rb", "substrate_atoms": 49, "positions_from_the_learned_potential_A": [[3.49, 8.86, 7.03], [1.61, 6.54, 7.02], [5.38, 6.55, 7.01], [7.0, 7.6, 8.26], [5.34, 8.73, 9.47], [1.64, 8.73, 9.47], [3.5, 5.93, 9.55], [7.0, 0.78, 9.82], [1.65, 3.36, 9.73], [5.35, 3.36, 9.73], [7.0, 4.45, 10.93], [5.36, 5.57, 12.15], [1.64, 5.57, 12.15], [3.5, 2.99, 12.3], [7.0, 8.27, 12.26], [1.65, 0.35, 12.39], [5.35, 0.35, 12.39], [0.0, 1.44, 13.61], [5.37, 2.51, 14.84], [1.64, 2.51, 14.84], [3.5, 10.58, 14.93], [0.0, 5.25, 14.93], [1.64, 7.99, 15.01], [5.37, 7.99, 15.01], [0.0, 9.06, 16.25], [5.37, 10.14, 17.48], [1.64, 10.14, 17.48], [3.5, 7.55, 17.57], [0.0, 2.23, 17.57], [1.64, 4.97, 17.65], [5.37, 4.97, 17.65], [0.0, 6.04, 18.89], [5.32, 7.18, 20.07], [1.69, 7.08, 20.12], [3.54, 4.46, 20.29], [0.08, 9.79, 20.1], [1.69, 1.97, 20.52], [5.47, 1.9, 20.65], [0.11, 2.93, 21.97], [5.45, 3.82, 23.4], [1.78, 4.14, 23.14], [3.54, 0.53, 22.56], [6.84, 6.32, 22.4], [1.2, 8.88, 23.02], [4.89, 8.46, 23.73], [6.54, 10.07, 24.14], [5.01, 0.55, 25.48], [1.15, 1.07, 24.38], [6.87, 2.86, 26.22], [0.22, 3.25, 46.75], [3.1, 8.99, 45.21], [6.69, 1.06, 45.22], [0.22, 3.25, 43.5], [1.39, 10.35, 43.56], [1.94, 1.89, 41.79], [3.19, 1.06, 41.78], [1.4, 10.35, 40.1], [0.23, 3.25, 39.99], [3.1, 8.98, 38.29], [6.71, 1.07, 38.29], [0.23, 3.25, 36.59], [1.4, 10.35, 36.48], [1.93, 1.88, 34.78], [3.2, 1.07, 34.77], [1.4, 10.35, 33.08], [0.23, 3.25, 32.96], [3.13, 9.0, 31.27], [6.66, 1.05, 31.3], [0.18, 3.29, 29.67], [1.32, 10.35, 29.47], [6.75, 8.83, 27.84], [0.92, 7.94, 28.04], [2.3, 9.49, 26.22], [2.56, 6.8, 46.75], [5.43, 1.89, 45.21], [2.02, 4.61, 45.22], [2.56, 6.8, 43.5], [3.73, 3.25, 43.56], [4.27, 5.44, 41.79], [5.53, 4.61, 41.78], [3.73, 3.25, 40.1], [2.56, 6.8, 39.99], [5.44, 1.88, 38.29], [2.04, 4.62, 38.29], [2.56, 6.8, 36.59], [3.73, 3.25, 36.48], [4.27, 5.43, 34.78], [5.54, 4.62, 34.77], [3.73, 3.25, 33.08], [2.56, 6.8, 32.96], [5.41, 1.88, 31.32], [2.03, 4.6, 31.36], [2.65, 6.71, 29.53], [3.72, 3.25, 29.46], [1.76, 2.03, 27.94], [2.97, 1.19, 27.89], [3.4, 3.34, 25.99], [4.89, 10.35, 46.75], [0.76, 5.44, 45.21], [4.36, 8.16, 45.22], [4.89, 10.35, 43.5], [6.06, 6.8, 43.56], [6.61, 8.99, 41.79], [0.86, 8.16, 41.78], [6.07, 6.8, 40.1], [4.9, 10.35, 39.99], [0.77, 5.43, 38.29], [4.37, 8.17, 38.29], [4.9, 10.35, 36.59], [6.07, 6.8, 36.48], [6.6, 8.98, 34.78], [0.87, 8.17, 34.77], [6.07, 6.8, 33.08], [4.9, 10.35, 32.96], [0.79, 5.45, 31.35], [4.39, 8.17, 31.29], [4.89, 10.37, 29.33], [6.06, 6.73, 29.51], [4.35, 5.37, 27.8], [5.54, 4.48, 27.7], [6.18, 6.75, 26.14]], "relaxed_positions_A": [[3.49, 8.86, 7.03], [1.61, 6.54, 7.02], [5.38, 6.55, 7.01], [7.0, 7.6, 8.26], [5.34, 8.73, 9.47], [1.64, 8.73, 9.47], [3.5, 5.93, 9.55], [7.0, 0.78, 9.82], [1.65, 3.36, 9.73], [5.35, 3.36, 9.73], [7.0, 4.45, 10.93], [5.36, 5.57, 12.15], [1.64, 5.57, 12.15], [3.5, 2.99, 12.3], [7.0, 8.27, 12.26], [1.65, 0.35, 12.39], [5.35, 0.35, 12.39], [0.0, 1.44, 13.61], [5.37, 2.51, 14.84], [1.64, 2.51, 14.84], [3.5, 10.58, 14.93], [0.0, 5.25, 14.93], [1.64, 7.99, 15.01], [5.37, 7.99, 15.01], [0.0, 9.06, 16.25], [5.37, 10.14, 17.48], [1.64, 10.14, 17.48], [3.5, 7.55, 17.57], [0.0, 2.23, 17.57], [1.64, 4.97, 17.65], [5.37, 4.97, 17.65], [0.0, 6.04, 18.89], [5.33, 7.17, 20.06], [1.68, 7.09, 20.1], [3.55, 4.46, 20.33], [0.08, 9.82, 20.18], [1.71, 1.95, 20.45], [5.47, 1.9, 20.58], [0.12, 2.93, 21.9], [5.47, 3.81, 23.37], [1.82, 4.14, 23.06], [3.57, 0.63, 22.64], [6.86, 6.35, 22.45], [1.21, 8.92, 23.03], [4.88, 8.49, 23.68], [6.53, 10.1, 24.16], [4.99, 0.54, 25.55], [1.14, 1.12, 24.38], [6.86, 2.87, 26.25], [0.23, 3.25, 46.73], [3.1, 8.99, 45.19], [6.7, 1.06, 45.2], [0.23, 3.25, 43.48], [1.4, 10.35, 43.54], [1.94, 1.89, 41.77], [3.2, 1.06, 41.76], [1.4, 10.35, 40.08], [0.23, 3.25, 39.97], [3.11, 8.98, 38.27], [6.71, 1.07, 38.27], [0.23, 3.25, 36.57], [1.4, 10.35, 36.46], [1.94, 1.88, 34.76], [3.21, 1.07, 34.75], [1.4, 10.35, 33.06], [0.23, 3.25, 32.94], [3.14, 9.0, 31.21], [6.66, 1.05, 31.25], [0.19, 3.29, 29.64], [1.34, 10.35, 29.48], [6.75, 8.85, 27.85], [0.89, 7.96, 28.03], [2.26, 9.53, 26.22], [2.56, 6.8, 46.73], [5.44, 1.89, 45.19], [2.03, 4.61, 45.2], [2.56, 6.8, 43.48], [3.73, 3.25, 43.54], [4.28, 5.44, 41.77], [5.53, 4.61, 41.76], [3.74, 3.25, 40.08], [2.57, 6.8, 39.97], [5.44, 1.88, 38.27], [2.04, 4.62, 38.27], [2.57, 6.8, 36.57], [3.74, 3.25, 36.46], [4.27, 5.43, 34.76], [5.54, 4.62, 34.75], [3.74, 3.25, 33.06], [2.57, 6.8, 32.94], [5.42, 1.88, 31.26], [2.03, 4.59, 31.31], [2.64, 6.72, 29.51], [3.73, 3.26, 29.48], [1.8, 2.01, 27.91], [3.0, 1.2, 27.85], [3.41, 3.37, 26.0], [4.9, 10.35, 46.73], [0.77, 5.44, 45.19], [4.36, 8.16, 45.2], [4.9, 10.35, 43.48], [6.07, 6.8, 43.54], [6.61, 8.99, 41.77], [0.86, 8.16, 41.76], [6.07, 6.8, 40.08], [4.9, 10.35, 39.97], [0.77, 5.43, 38.27], [4.37, 8.17, 38.27], [4.9, 10.35, 36.57], [6.07, 6.8, 36.46], [6.61, 8.98, 34.76], [0.87, 8.17, 34.75], [6.07, 6.8, 33.06], [4.9, 10.35, 32.94], [0.8, 5.44, 31.31], [4.38, 8.17, 31.24], [4.9, 10.37, 29.34], [6.06, 6.72, 29.55], [4.34, 5.39, 27.83], [5.51, 4.49, 27.65], [6.09, 6.81, 26.17]], "largest_force_eV_per_A": 0.024}, "notes_on_the_results": {"warnings": ["K₂PdCl₄'s bare levels, and so the dipole, are those of its partly filled plane, and may be far from a real surface's. So may the line-up, where the crystals hardly bond.", "Alone, the slab of RbO has states deep in its gap, as a face that isn't fully reconstructed does. Its bare levels, the dipole and the work may therefore be far from a real surface's, and so may the line-up where the crystals hardly bond.", "The joined cell has rearranged, moving an atom of Cl in K₂PdCl₄ by 1.4 Å and an atom of Rb in RbO by 1.2 Å, and another search could end elsewhere."]}, "run_times": ["structure search with the learned potential PET-MAD and D3 (121 atoms): 502 s on 16 vCPUs (AMD EPYC).", "r²SCAN+rVV10 potentials and edges of a bulk crystal in our DFT code, 2 runs (4 to 7 atoms): 5 to 6 s each on 16 vCPUs (AMD EPYC, Intel Xeon).", "HSE06 band edges of a bulk crystal in our DFT code, 2 runs (4 to 7 atoms): 6 s each on 16 vCPUs (AMD EPYC).", "r²SCAN+rVV10 relaxation of a slab in our DFT code, 2 runs (72 to 121 atoms): 1,361 to 2,338 s each on 16 vCPUs (Intel Xeon).", "r²SCAN+rVV10 single point of a slab in our DFT code, 2 runs (72 to 121 atoms): 1,106 to 1,320 s each on 16 vCPUs (Intel Xeon).", "r²SCAN+rVV10 relaxation of a slab in our DFT code (49 atoms): 74 s on 16 vCPUs (Intel Xeon).", "r²SCAN+rVV10 single point of a slab in our DFT code (49 atoms): 23 s on 16 vCPUs (AMD EPYC)."]}